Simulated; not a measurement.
{"property": "how strain changes a point defect's energies", "host": "zircon-type ZrSiO4", "formula": "ZrSiO4", "defect": "P on a site of Si paired with a vacancy of Si", "symbol": "P_Si–v_Si", "method": "Plane-wave PAW DFT, in a supercell of 180 sites with one k-point away from Γ, Gaussian smearing of 0.01 eV and no symmetry, at 0 K and without vibrations, dispersion or spin–orbit coupling. Each charge starts from its own lowest site, structure and spin, which a search of many sites, rebonded shapes and random moves had found in r²SCAN and HSE06, without strain and with an older build. HSE06 relaxed the atoms to 0.005 eV/Å without strain, and to 0.01 at each strain of the series. DD-r²SCAN and r²SCAN each moved the atoms again, without strain. Each method has its own lattice and elastic constants, and its cutoff's middle is 510 eV in HSE06, 570 eV in DD-r²SCAN and 570 eV in r²SCAN. DD-r²SCAN is a dielectric-dependent global hybrid on r²SCAN, whose 25.7% of exact exchange is the inverse of r²SCAN's optical permittivity. Each relaxed cell was searched for lower electronic states, with an open shell's net spin held. A strained one starts from the unstrained structure and magnetic order, so another form may come lower under strain. Dipoles come from the stress less the perfect supercell's, averaged over the defect's own symmetry. Charged formation energies have Kumagai and Oba's correction, with r²SCAN's static permittivity and its slope in the strain. Their dipoles take the band edge's own slope, in place of the program's estimated offset.", "known_error": "Against measurements, and as a share of their mean size, HSE06 missed the volumes of 12 dopants in Si, Ge, GaAs and diamond by 20% on average, the pressure shifts of 16 levels in Si, Ge, GaAs and InP by 19%, and the traceless dipoles of 6 defects in Si and diamond by 26%, with every clear sign right. Most of those levels' shifts are largely the band's own. No other host was checked, and so no oxide or nitride.", "definitions": "Strain and stress are positive in tension. The conventional cell's a lies along x and its b in the plane of x and y, and tensors are listed as xx, yy, zz, yz, xz and xy. The elastic dipole is minus the formation energy's slope in the strain, with the atoms' chemical potentials fixed. The relaxation volume is that energy's slope in the pressure, where 1 Å³ is 6.24 meV/GPa. It's the crystal's change of volume at a fixed number of sites. An atom's listed neighbours are only its nearest, and may leave out bonds that are over about a tenth longer. So these volumes and the series leave out the new site that a vacancy's atom may take elsewhere, which its formation volume and enthalpy would include. A charged defect's values depend on where its electrons go, and have the Fermi level tied to the valence band's top unless they name the conduction band. Where a strain splits either edge, dipoles and slopes take its mean, while the series takes the highest valence state and the lowest conduction one. Under biaxial strain the crystal is a film on the named plane with a free face, and under uniaxial stress a bar along the named direction with free sides, both by linear elasticity. Slopes are for the printed orientation under each equivalent plane or direction. The series takes at each sign the one that lowers the energy most, as if the defect could turn. Each charge is oriented and turned by itself, so the difference of two charges' printed slopes needn't be a level's. The values hold only for the printed form and its copies under the host's symmetry. Any form on an unlike site or along an unlike bond wasn't strained, though it can lie close in energy and have slopes of the other sign.", "notes": ["By the search it can also take the charge +1, +2 and +3, at which it wasn't strained.", "All the methods share a supercell and k-point that needn't have the host's symmetry. Where an unpaired electron has nearly equal orbitals to choose from, that can pick one or turn the dipole."], "host_crystal": {"space_group": "I4_1/amd", "a_b_c_Å": {"HSE06": [6.616, 6.616, 5.966], "DD-r²SCAN": [6.585, 6.585, 5.952], "r²SCAN": [6.623, 6.623, 5.988]}, "volume_per_atom_Å3": {"HSE06": 10.88, "DD-r²SCAN": 10.75, "r²SCAN": 10.94}, "bulk_modulus_GPa": {"HSE06": 223, "DD-r²SCAN": 238, "r²SCAN": 223}, "elastic_constants_in_HSE06_GPa": {"C11": 415, "C12": 65, "C13": 156, "C33": 491, "C44": 111, "C66": 50}, "band_gap_eV": {"HSE06": 6.49, "DD-r²SCAN": 7.79, "r²SCAN": 5.24}, "gap_under_pressure_meV_per_GPa": {"HSE06": 27.5, "DD-r²SCAN": 26.8, "r²SCAN": 27.6}, "dipole_to_add_per_unit_charge_for_the_conduction_band_in_HSE06_eV": [6.3, 6.3, 5.6, 0.0, 0.0, 0.0]}, "states": [{"charge": 0, "net_spin_μB": 1, "structure_in_HSE06": {"point_group_within_0.04_Å": "m", "in_words": "One P has 4 O at 1.53 to 1.54 Å, and lies on a site of Si, which in the perfect crystal has 4 neighbours at a mean 1.62 Å. A site of Si, which in the perfect crystal has 4 neighbours at a mean 1.62 Å, is empty, with 2 O at 1.23 Å and 2 O at 1.77 to 1.78 Å from its middle. The host's other largest moves are O by 0.57 Å and O by 0.57 Å. The largest moments, in μB, are 0.48 on O and 0.48 on O.", "nearest_atoms_Å": ["P 0.00 1.64 -0.75", "O 0.65 -1.65 -0.30", "O -0.64 -1.66 -0.30", "O -1.19 1.65 0.20", "O 1.19 1.65 0.21", "O 0.00 2.83 -1.74", "O 0.00 0.48 -1.77", "O 0.01 -2.95 1.95", "O -0.01 -0.31 1.94"]}, "Bader_charges_and_volumes_in_HSE06": "P +3.89 e and 2.7 Å³; the perfect host's O -1.53 e and 13.3 Å³; the perfect host's Si +3.30 e and 2.8 Å³; the perfect host's Zr +2.81 e and 9.5 Å³", "elastic_dipole_eV": {"HSE06": [13.2, 2.5, 4.1, 0.2, 0.0, 0.0], "DD-r²SCAN": [12.0, 1.6, 3.0, 0.2, 0.0, 0.0], "r²SCAN": [11.4, 1.8, 2.6, 0.2, 0.0, 0.0]}, "relaxation_volume_Å3": {"HSE06": 5.1, "DD-r²SCAN": 4.0, "r²SCAN": 4.1}, "slopes_of_the_formation_energy": {"meV_per_%_of_biaxial_strain": {"(0 0 1)": {"HSE06": -131, "DD-r²SCAN": -116, "r²SCAN": -115}}, "meV_per_%_of_strain_under_uniaxial_stress": {"[1 0 0]": {"HSE06": -118, "DD-r²SCAN": -110, "r²SCAN": -105}, "[0 1 0]": {"HSE06": -7, "DD-r²SCAN": -1, "r²SCAN": -5}}}}, {"charge": -3, "net_spin_μB": 0, "structure_in_HSE06": {"point_group_within_0.1_Å": "m", "in_words": "One P has 4 O at 1.53 to 1.54 Å, and lies on a site of Si, which in the perfect crystal has 4 neighbours at a mean 1.62 Å. A site of Si, which in the perfect crystal has 4 neighbours at a mean 1.62 Å, is empty, with 4 O at 1.76 to 1.78 Å from its middle. The host's other largest moves are Zr by 0.36 Å and Zr by 0.33 Å.", "nearest_atoms_Å": ["P 0.00 1.66 -0.74", "O 0.00 0.51 -1.75", "O -1.19 1.68 0.22", "O 1.19 1.68 0.22", "O 0.00 2.84 -1.73", "O 1.32 -1.67 -0.42", "O -1.32 -1.67 -0.42", "O 0.00 -2.98 1.91", "O 0.00 -0.32 1.91", "Zr 0.00 -1.71 -1.89", "Zr 0.00 -1.68 3.39"]}, "Bader_charges_and_volumes_in_HSE06": "P +3.90 e and 2.7 Å³", "elastic_dipole_eV": {"HSE06": [15.2, 14.9, 20.9, 0.1, 0.0, 0.0], "DD-r²SCAN": [14.5, 14.2, 20.5, 0.1, 0.0, 0.0], "r²SCAN": [13.9, 13.6, 19.4, 0.1, 0.0, 0.0]}, "relaxation_volume_Å3": {"HSE06": 11.6, "DD-r²SCAN": 10.5, "r²SCAN": 10.7}, "relaxation_volume_with_the_Fermi_level_at_the_conduction_band_Å3": {"HSE06": -1.6, "DD-r²SCAN": -2.4, "r²SCAN": -2.5}, "slopes_of_the_formation_energy": {"meV_per_%_of_biaxial_strain": {"(0 0 1)": {"HSE06": -169, "DD-r²SCAN": -157, "r²SCAN": -150}}, "meV_per_%_of_strain_under_uniaxial_stress": {"[1 0 0]": {"HSE06": -82, "DD-r²SCAN": -76, "r²SCAN": -73}, "[0 1 0]": {"HSE06": -79, "DD-r²SCAN": -73, "r²SCAN": -70}}}}], "levels": [{"transition": "(0/-3)", "above_the_valence_band_eV": {"HSE06": 2.63, "DD-r²SCAN": 3.26, "r²SCAN": 1.71}, "growth_of_its_distance_from_the_valence_band_meV_per_GPa": {"HSE06": 14, "DD-r²SCAN": 14, "r²SCAN": 14}, "growth_of_its_distance_from_the_conduction_band_meV_per_GPa": {"HSE06": 14, "DD-r²SCAN": 13, "r²SCAN": 14}}], "agreement_of_the_methods": "Each of the defect's volumes and slopes has 3 methods. Of the 10 that aren't close to zero, they agree on every sign, and their range is a median 11% of the largest size. They agree on the order of the charges' volumes.", "series_in_HSE06": {"hydrostatic_pressure": {"volume_change_%": [-1.5, 0.0, 1.5], "pressure_GPa": [3.49, 0.0, -3.21], "band_gap_eV": [6.585, 6.493, 6.4], "charge_0": {"change_in_formation_energy_meV": [90, 0, -122], "mean_distance_from_P_to_its_4_nearest_O_Å": [1.531, 1.535, 1.539], "mean_distance_from_an_empty_site_of_Si_to_its_neighbours_Å": [1.487, 1.504, 1.523]}, "charge_-3": {"change_in_formation_energy_meV": [222, 0, -257], "mean_distance_from_P_to_its_4_nearest_O_Å": [1.528, 1.532, 1.535], "mean_distance_from_an_empty_site_of_Si_to_its_neighbours_Å": [1.741, 1.766, 1.792]}, "(0/-3)_above_the_valence_band_eV": [2.67, 2.626, 2.58]}, "biaxial_strain_on_(0 0 1)": {"strain_%": [-2.0, -1.0, 0.0, 1.0, 2.0], "stress_GPa": [-8.5, -4.03, 0.0, 3.61, 6.8], "volume_change_per_unit_strain": 1.37, "band_gap_eV": [6.677, 6.583, 6.493, 6.401, 6.307], "rise_of_the_valence_top_beyond_its_mean_slope_meV": [0, 2, 0, 2, 7], "charge_0": {"change_in_formation_energy_meV": [168, 109, 0, -150, -337], "mean_distance_from_P_to_its_4_nearest_O_Å": [1.529, 1.533, 1.535, 1.537, 1.539], "mean_distance_from_an_empty_site_of_Si_to_its_neighbours_Å": [1.497, 1.501, 1.504, 1.507, 1.509]}, "charge_-3": {"change_in_formation_energy_meV": [273, 146, 0, -194, -428], "mean_distance_from_P_to_its_4_nearest_O_Å": [1.526, 1.529, 1.532, 1.534, 1.535], "mean_distance_from_an_empty_site_of_Si_to_its_neighbours_Å": [1.732, 1.749, 1.766, 1.782, 1.797]}, "(0/-3)_above_the_valence_band_eV": [2.66, 2.638, 2.626, 2.611, 2.595]}, "uniaxial_stress_along_[1 0 0]_unless_another_is_named": {"strain_%": [-1.0, 0.0, 1.0], "stress_GPa": [-3.79, 0.0, 3.49], "volume_change_per_unit_strain": 0.65, "band_gap_eV": [6.536, 6.493, 6.449], "charge_0": {"direction": ["[0 1 0]", null, "[1 0 0]"], "change_in_formation_energy_meV": [-4, 0, -128], "mean_distance_from_P_to_its_4_nearest_O_Å": [1.534, 1.535, 1.536], "mean_distance_from_an_empty_site_of_Si_to_its_neighbours_Å": [1.499, 1.504, 1.501]}, "charge_-3": {"direction": ["[0 1 0]", null, "[1 0 0]"], "change_in_formation_energy_meV": [71, 0, -94], "mean_distance_from_P_to_its_4_nearest_O_Å": [1.53, 1.532, 1.533], "mean_distance_from_an_empty_site_of_Si_to_its_neighbours_Å": [1.759, 1.766, 1.774]}, "(0/-3)_above_the_valence_band_eV": [2.651, 2.626, 2.637]}}, "run_times": ["HSE06 relaxation and search for lower states of the perfect supercell, in the DFT code (180 atoms): 40 s on one H100.", "HSE06 relaxation and search for lower states, in the DFT code, 2 runs (179 atoms): 38 to 40 s each on one H100.", "HSE06 relaxations and searches for lower states under strain of the perfect supercell, in the DFT code, 4 runs (180 atoms): 57 to 122 s each on one H200.", "HSE06 relaxations and searches for lower states under strain, in the DFT code, 2 runs (179 atoms): 221 to 243 s each on one H100.", "DD-r²SCAN relaxation and search for lower states of the perfect supercell, in the DFT code (180 atoms): 60 s on one H100.", "DD-r²SCAN relaxation and search for lower states, in the DFT code, 2 runs (179 atoms): 52 to 56 s each on one H100.", "r²SCAN relaxation and search for lower states of the perfect supercell, in the DFT code (180 atoms): 416 s on 8 vCPUs (AMD EPYC).", "r²SCAN relaxation and search for lower states, in the DFT code, 2 runs (179 atoms): 355 to 459 s each on 8 vCPUs (AMD EPYC 9755)."]}